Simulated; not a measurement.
{"series": "Adsorption of TiCl4 on monoclinic ZrO₂(-111), beyond DFT", "what_changes": "how the surface is ended", "about": "These values are gathered from the members' own records, and the series may have further members that aren't given here. A pair of members is compared in the methods that have both. The methods disagree on it if two put it in opposite orders, each by more than any stated margin, and it's otherwise too close to tell if one is within that margin. Signs are counted likewise. A percentage is null where the mean size is within the margin. Agreement between methods doesn't show that they're right.", "quantities": [{"quantity": "adsorption energy, in eV", "methods_and_checks": ["Plane-wave PAW DFT, with one adsorbate in a periodic slab's cell. A learned potential proposed the poses, r²SCAN+rVV10 relaxed the best, and the other functionals took its lowest structure, which they relaxed again on metals and left as it was elsewhere, so another form may be lower in them. Each value is for the lowest structure found in which the adsorbate stays whole, counted from the clean slab and the free adsorbate, and is negative for binding. A member that reacted in every start, or in effect in its lowest structure, is missing. Reactions weren't searched for and no barrier was calculated, so a member with no remark on a lower product may be only metastable too. Members can also differ in their cell, as each one's coverage shows, and unlike surfaces in their slab's thickness and in how fully they're ended. The methods beyond DFT are single points on r²SCAN+rVV10's structures. The RPA takes the whole slab and PBEsol's orbitals, and rSE adds renormalised single excitations. A CCSD(T)-corrected value is RPA+rSE's on the slab, or failing that r²SCAN+rVV10's, plus CCSD(T)'s difference from it on a capped cluster."], "members": [{"member": "bare monoclinic ZrO₂(-111)", "note": "0.8 per nm²; Ti bonded to the surface's O at 1.74 Å; in r²SCAN+rVV10 its class is unchecked against measurements; in RPA+rSE its class is unchecked against measurements", "RPA+rSE": -3.03, "RPA": -2.83, "r²SCAN+rVV10": -3.05, "rev-vdW-DF2": -2.56, "RPBE-D3": -2.27, "HSE06-D3": -3.39, "ωB97M-V": -3.29}, {"member": "fluorinated monoclinic ZrO₂(-111), with 18.0 F per nm²", "note": "0.8 per nm²; Cl bonded to the surface's Zr at 2.48 Å, with 1 Ti–Cl bond much stretched, with 3 Zr–F bonds of the slab opened; counted from a metastable form of the clean slab; in r²SCAN+rVV10 its class is unchecked against measurements; its own record has a doubt; in RPA+rSE its class is unchecked against measurements", "RPA+rSE": -1.16, "RPA": -0.92, "r²SCAN+rVV10": -0.97, "rev-vdW-DF2": -0.66, "RPBE-D3": -0.39, "HSE06-D3": -1.21, "ωB97M-V": -1.04}, {"member": "hydroxylated monoclinic ZrO₂(-111), with 4.5 bridging OH per nm²", "note": "0.8 per nm²; Ti bonded to the surface's O at 1.94 Å, hydrogen-bonded, with 1 Zr–O bond of the slab opened; in r²SCAN+rVV10 its class is unchecked against measurements; in RPA+rSE its class is unchecked against measurements", "RPA+rSE": -2.84, "RPA": -2.61, "r²SCAN+rVV10": -2.87, "rev-vdW-DF2": -2.38, "RPBE-D3": -2.16, "HSE06-D3": -3.32, "ωB97M-V": -3.04}], "agreement": {"margin": 0.05, "all methods": {"on_each_member's_sign": {"agree": 3, "disagree": 0}, "on_each_pair's_order": {"agree": 3, "disagree": 0}}, "RPA against RPA+rSE": {"on_each_member's_sign": {"agree": 3, "disagree": 0}, "on_each_pair's_order": {"agree": 3, "disagree": 0}, "mean_difference": 0.223, "mean_absolute_difference_as_percent_of_the_mean_size": 9.5, "mean_absolute_difference_in_changes_between_members_as_percent_of_their_mean_size": 2.1}, "r²SCAN+rVV10 against RPA+rSE": {"on_each_member's_sign": {"agree": 3, "disagree": 0}, "on_each_pair's_order": {"agree": 3, "disagree": 0}, "mean_difference": 0.0467, "mean_absolute_difference_as_percent_of_the_mean_size": 3.4, "mean_absolute_difference_in_changes_between_members_as_percent_of_their_mean_size": 11.8}, "rev-vdW-DF2 against RPA+rSE": {"on_each_member's_sign": {"agree": 3, "disagree": 0}, "on_each_pair's_order": {"agree": 3, "disagree": 0}, "mean_difference": 0.477, "mean_absolute_difference_as_percent_of_the_mean_size": 20.3, "mean_absolute_difference_in_changes_between_members_as_percent_of_their_mean_size": 2.1}, "RPBE-D3 against RPA+rSE": {"on_each_member's_sign": {"agree": 3, "disagree": 0}, "on_each_pair's_order": {"agree": 3, "disagree": 0}, "mean_difference": 0.737, "mean_absolute_difference_as_percent_of_the_mean_size": 31.4, "mean_absolute_difference_in_changes_between_members_as_percent_of_their_mean_size": 4.8}, "HSE06-D3 against RPA+rSE": {"on_each_member's_sign": {"agree": 3, "disagree": 0}, "on_each_pair's_order": {"agree": 3, "disagree": 0}, "mean_difference": -0.297, "mean_absolute_difference_as_percent_of_the_mean_size": 12.7, "mean_absolute_difference_in_changes_between_members_as_percent_of_their_mean_size": 23.0}, "ωB97M-V against RPA+rSE": {"on_each_member's_sign": {"agree": 3, "disagree": 0}, "on_each_pair's_order": {"agree": 3, "disagree": 0}, "mean_difference": -0.113, "mean_absolute_difference_as_percent_of_the_mean_size": 8.3, "mean_absolute_difference_in_changes_between_members_as_percent_of_their_mean_size": 20.3}}}]}